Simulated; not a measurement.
{"property": "nucleation of a metal on a surface: a small cluster, flat against heaped", "metal": "Al", "atoms": 3, "substrate": "monolayer WS₂", "series": ["Al clusters on monolayer WS₂, by the number of atoms", "Clusters of 3 atoms on monolayer WS₂, by the metal", "Clusters of 3 Al atoms, by the substrate"], "slab": "It's one free-standing layer. Its cell has 48 atoms.", "method": "Plane-wave PAW DFT in our DFT code, with a dipole correction, a 2×2 k-mesh and 0.03 eV of Gaussian smearing, from which the energies are extrapolated to none. r²SCAN+rVV10 (cutoff 450 eV) chose the structures. PBEsol (420 eV) and rev-vdW-DF2 (420 eV) relaxed those again wherever they give a value, with no wider search. Each of these has its own lattice constant. In our DFT code each final energy had a search for lower electronic states with collinear spins, which doesn't try every magnetic order. There is no spin–orbit, zero-point or thermal term, and no vibrations were calculated. The free atom is in each method's lowest state, which needn't be the real atom's.", "search": "The learned potentials PET-MAD-S v1.6.0 and PET-OMat-S v1.0.0 (with D3) and a third one relaxed 370 random, grown and altered starts, and any that split or came within 4.3 Å of its periodic image was dropped. r²SCAN+rVV10 at 450 eV on a 1×1 k-mesh shifted off Γ began to relax 15 of their low structures, and went on with 7, of which 3 had the full settings. A potential also chose some of the relaxations' steps, but every structure here ends on DFT's own forces (at most 0.06 eV/Å, or 0.08 in the other relaxed methods).", "definitions": "A cluster is heaped if an atom sits on top of others, or stands over 1.2 Å above one and clearly further from the slab, so an upright one counts. Any other is called flat, and can be tilted, puckered or even three-dimensional. Either may be a saddle. One under which a bond of the slab has parted counts apart, as reacted. Reactions, alloying and defects weren't searched for. But for their difference, the energies are of the lower of flat and heaped, and a positive binding is a gain.", "known_errors": "This method missed our own marks against measurements. In r²SCAN+rVV10, dimers' binding on metals had a median error of 47% (0.09 eV; always guessing the measured median gives 34%), too strong in 6 of 14, with the right sign in 10 of 11 changes over 0.1 eV. Lone atoms' binding, nearly all on metals, had a median error of 26% (0.53 eV; always guessing the measured median gives 15%), too strong in 21 of 26, with the right sign in 48 of 62 changes over 0.1 eV. Whether the flat cluster of six is the lower gave the observed wetting in 50 of 59 pairs, and wrongly said 'wets' in 9 and 'does not wet' in 0, while guessing that metals alone are wetted gets 50. No nitride, silica or passivated face was among these. A search of twice the effort from another seed, on 25 random pairs of this sort, ended over 0.1 eV lower for 8 of 129 structures and as much higher for 1 (by at most 1.2 eV, or 11% of that one's binding against free atoms). It found 6 forms that the first hadn't, and missed 3. With a denser mesh (and a metal one layer thicker) or a wider sheet, the binding per atom of 12 clusters of four against free atoms moved by at most 0.09 eV (2%). Heaped less flat moved by at most 0.11 eV (10% of its mean size), but for one case whose new search missed the lowest heap, by 2.0 eV.", "doubts": ["Some of these results are doubtful; see the notes after them."], "energies_eV": {"heaped less flat, for the whole cluster (positive if flat is lower)": {"r²SCAN+rVV10": 0.21, "PBEsol": 0.2, "rev-vdW-DF2": 0.28}, "binding per atom, against lone adatoms": {"r²SCAN+rVV10": 0.68, "PBEsol": 0.56, "rev-vdW-DF2": 0.51}, "binding of the last atom, against a lone adatom": {"r²SCAN+rVV10": 1.31, "PBEsol": 1.15, "rev-vdW-DF2": 1.01}, "energy per atom over the bulk metal": {"r²SCAN+rVV10": 1.96, "PBEsol": 1.93, "rev-vdW-DF2": 1.66}, "binding per atom, against free atoms": {"r²SCAN+rVV10": 1.78, "PBEsol": 1.88, "rev-vdW-DF2": 1.69}}, "agreement_on_the_sign": {"heaped less flat, for the whole cluster (positive if flat is lower)": "all 3 methods agree", "binding per atom, against lone adatoms": "all 3 methods agree"}, "structures_in_r²SCAN+rVV10": {"surface_cell_ang": [[12.68, 0.0], [6.34, 10.98]], "flat": {"shape": "planar", "raised_atoms": 0, "distances_between_neighbours_ang": [2.64, 2.64, 2.74], "each_atom's_nearest_in_the_slab_ang": ["S 2.46", "S 2.46", "S 2.46"], "heights_over_the_clean_slab's_highest_atom_but_H_ang": [2.38, 2.44, 2.44], "largest_move_of_a_slab_atom_but_H_ang": 0.04, "bader_charge_e": 1.08, "atoms'_Hirshfeld_moments_muB": [0.5, 0.1, 0.1], "moment_of_the_cell_muB": 1.0, "highest_filled_and_lowest_empty_level_on_the_mesh_from_the_vacuum_eV": [-4.36, -4.01], "binding_within_the_cluster_lifted_off_and_frozen_eV": 4.08, "binding_of_that_frozen_cluster_to_the_slab_eV": 1.25, "distance_to_its_periodic_image_ang": 9.9, "atoms_from_its_middle_ang": ["Al -1.30 -0.75 -0.04", "Al 1.34 -0.81 0.02", "Al -0.03 1.56 0.02"], "nearest_slab_atoms_ang": ["S -0.23 1.68 -2.43", "S -1.79 -1.03 -2.44", "S 1.34 -1.04 -2.43"]}, "heaped": {"shape": "planar", "raised_atoms": 1, "distances_between_neighbours_ang": [2.54, 2.57, 2.66], "each_atom's_nearest_in_the_slab_ang": ["S 4.81", "S 2.44", "S 2.42"], "heights_over_the_clean_slab's_highest_atom_but_H_ang": [4.55, 2.39, 2.41], "largest_move_of_a_slab_atom_but_H_ang": 0.05, "bader_charge_e": 0.79, "atoms'_Hirshfeld_moments_muB": [-0.1, 0.4, 0.4], "moment_of_the_cell_muB": 1.0, "highest_filled_and_lowest_empty_level_on_the_mesh_from_the_vacuum_eV": [-4.49, -3.89], "binding_within_the_cluster_lifted_off_and_frozen_eV": 4.16, "binding_of_that_frozen_cluster_to_the_slab_eV": 0.96, "distance_to_its_periodic_image_ang": 10.0, "atoms_from_its_middle_ang": ["Al 0.17 0.13 1.44", "Al -0.72 1.10 -0.73", "Al 0.55 -1.23 -0.71"], "nearest_slab_atoms_ang": ["S 0.59 -1.32 -3.13", "S -0.97 1.39 -3.13"]}}, "lone_adatom": {"binding_against_the_free_atom_eV": {"r²SCAN+rVV10": 1.1, "PBEsol": 1.32, "rev-vdW-DF2": 1.18}, "in_r²SCAN+rVV10": {"each_atom's_nearest_in_the_slab_ang": ["S 2.53, S 2.54, S 2.87"], "heights_over_the_clean_slab's_highest_atom_but_H_ang": [1.9], "largest_move_of_a_slab_atom_but_H_ang": 0.04, "bader_charge_e": 0.85, "atoms'_Hirshfeld_moments_muB": [0.2], "moment_of_the_cell_muB": 1.0, "highest_filled_and_lowest_empty_level_on_the_mesh_from_the_vacuum_eV": [-3.78, -3.61]}}, "free_atom's_unpaired_electrons": {"r²SCAN+rVV10": 1.0, "PBEsol": 1.0, "rev-vdW-DF2": 1.0, "HSE06+D3(BJ)": 1.0, "r²SCAN+rVV10 in VASP": 1.0}, "bulk_metal_cohesive_energy_eV": {"r²SCAN+rVV10": 3.74, "PBEsol": 3.81, "rev-vdW-DF2": 3.35}, "clean_slab_in_r²SCAN+rVV10": {"band_edges_from_the_vacuum_on_a_3x3_mesh_through_Gamma_eV": [-5.95, -3.98]}, "other_runs": "Those of the lone adatom, the clean slab and the other references are in this pair's record of two atoms, and each smaller cluster's in its own.", "notes_on_the_results": {"doubts": ["The program questioned the state or energy of the lone adatom in HSE06+D3(BJ) (dispersion_reference_change, unconfirmed_state), the flat cluster of 2 in HSE06+D3(BJ) (dispersion_reference_change) and the flat cluster in rev-vdW-DF2 (unconfirmed_state)."]}, "run_times": ["relaxations with a learned potential, and not DFT, 4 runs (51 atoms): 1 to 15 s each on one shared H100.", "search for a cluster's structures on the learned potential PET-MAD-S v1.6.0 (51 atoms): 229 s on 8 vCPUs (Intel Xeon).", "search for a cluster's structures on the learned potential PET-OMat-S v1.0.0 (51 atoms): 162 s on 8 vCPUs (Intel Xeon).", "r²SCAN+rVV10 points of a first look at a cluster, in our DFT code, 6 runs (51 atoms): 72 to 249 s each on 8 vCPUs (AMD EPYC, Intel Xeon).", "r²SCAN+rVV10 points of a first look at a cluster (first steps chosen on PET-MAD-S v1.6.0, corrected to them), in our DFT code, 4 runs (51 atoms): 81 to 406 s each on 8 vCPUs (AMD EPYC, Intel Xeon).", "r²SCAN+rVV10 points of a first look at a cluster (first steps chosen on PET-OMat-S v1.0.0, corrected to them), in our DFT code, 5 runs (51 atoms): 74 to 312 s each on 8 vCPUs (AMD EPYC, Intel Xeon).", "r²SCAN+rVV10 points that relax a cluster, in our DFT code, 5 runs (51 atoms): 209 to 814 s each on 8 vCPUs (Intel Xeon).", "r²SCAN+rVV10 points that relax a cluster (first steps chosen on PET-OMat-S v1.0.0, corrected to them), in our DFT code, 2 runs (51 atoms): 121 to 157 s each on 8 vCPUs (AMD EPYC).", "r²SCAN+rVV10 points that relax a cluster, with the search for lower states, in our DFT code, 3 runs (51 atoms): 162 to 402 s each on 16 vCPUs (AMD EPYC, Intel Xeon, Intel Xeon Platinum 8488C).", "PBEsol points that relax a cluster, with the search for lower states, in our DFT code, 2 runs (51 atoms): 422 to 429 s each on 16 vCPUs (Intel Xeon).", "rev-vdW-DF2 points that relax a cluster, with the search for lower states, in our DFT code, 2 runs (51 atoms): 93 to 456 s each on 16 vCPUs (AMD EPYC, Intel Xeon).", "r²SCAN+rVV10 single points of a cluster lifted off its slab, with the search for lower states, in our DFT code, 2 runs (3 atoms): 51 to 52 s each on 8 vCPUs (AMD EPYC)."]}